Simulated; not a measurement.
{"series": "Thermal ALD from Ir(C2H4)2(acac) and N2H4", "what_changes": "the film or its face", "about": "These values are gathered from the members' own records, and the series may have further members that aren't given here. A pair of members is compared in the methods that have both. The methods disagree on it if two put it in opposite orders, each by more than any stated margin, and it's otherwise too close to tell if one is within that margin. Signs are counted likewise. A percentage is null where the mean size is within the margin. Agreement between methods doesn't show that they're right.", "quantities": [{"quantity": "the lowest temperature at which the film grows, limited or not, in K", "methods_and_checks": ["Our own mean-field simulations of thermal ALD on one face of the film, every 25 °C from 50 to 650 °C, with rate constants from plane-wave DFT: rev-vdW-DF2's structures and vibrations, and each functional's single points. Doses are 10 Pa of the precursor for 2 s and 100 Pa of each co-reactant for 10 s. optB88-vdW is close kin to rev-vdW-DF2, and RPBE has no dispersion, which can give a molecule a false barrier to landing. The model has only the film's own surface and buries free carbon only where a quantity says so, so it can miss the decomposition that ends a real window. It assumes that by-products never return, so that an uphill cycle can run, that a dose of Si or B limits itself, and that just one layer of a compound film can react in a cycle, and mixes freely. It also assumes that H and a co-reactant's own species don't crowd the precursor's, though in DFT's layers they do. Many windows rest on that, so a note gives rev-vdW-DF2's value with shared crowding where it differs. Each cycle has its own list of steps, whose choice can change a carbon-bearing precursor's growth hundreds of times, and decide whether there is any. A full layer can jam, since a step's products need their whole size in it, which can give a false lack of growth. Growth can be very sensitive to those sizes: making one residue 7% smaller cut one cycle's a hundredfold, and giving fragments that differ only in H their own sizes, in place of one, moved some onsets by over 200 K, in several functionals alike. Growth counts as the film's where it's near its composition, the precursor doesn't go on depositing with its residues, and no one foreign solid stays favoured, with over one atom a nm² of its foreign elements on the face, through all the doses (in unlimited growth, the precursor's) of the last cycle, or of most of the last ones where they swing. One usually is after some dose, so a real film may be impure. Growth doesn't count as self-limited where a longer dose of the precursor, or of a co-reactant with Al or Zn, was found to raise the deposit steeply, to several layers. All four functionals put every checked deposition from a halide, a carbonyl or RuO4 too far uphill, by about half of its enthalpy's mean size, so a lack of growth, or etching, may be false even where they agree. This model missed our pass mark against published processes (70% of each outcome right, and temperatures within 50 K, better than guessing their median and 75% in order). So did an earlier version, whose cases guided its changes. It ran at its own doses, on flat faces, and is fitted to no case, but wasn't built blind to any. Growth counted, self-limited or not, at any temperature that the paper tried, unless one foreign solid stayed favoured. The figures are rev-vdW-DF2's. Its new cases are too few for a pass. Of 6 processes that grew the metal, it grew it in 3, but all of those are just old cases with one more dose. In 6 that grew an oxide or a nitride, it grew no metal, but nothing else either. For 7 precursors, its temperatures of decomposition were a mean 219 K from the published ones (42% of the absolute temperature; +162 K with its sign), or 120 K (23%; +40 K) if their carbon can become graphite, against 85 K for guessing their median. Many of the published ones are only upper bounds, and one is disputed. On the old cases, which are no test of the changes, it grew the metal in 19 of the 24 that did (RPBE in 4, and rev-vdW-DF2 in 2 if every adsorbate crowds every other), and wrongly in 3 of the 11 that didn't. It was off by 78 K (16%; +58 K) in 18 lowest reported temperatures of growth, against 47 K for guessing, and by 267 K (50%; +255 K) in 8 of decomposition, or 126 K (24%; +37 K) with graphite, against 86 K. Temperatures outside 50 to 650 °C count as those ends, and without graphite 9 of the 15 precursors didn't decompose below 650 °C. Most of the processes that grew the metal burn the ligands of Ru, Rh or Ir, and none confirms the model's growth from a chloride, or of a silicide or an aluminide. The model also missed our pass mark on published processes for Co, Cu, Ni, Pt, W and four nitrides, with no silicide or aluminide among them. They were listed beforehand, but the model was then changed after runs on closely related cycles, and a few weren't calculated. In rev-vdW-DF2 it grew the metal in 13 of 15 that did (7 if every adsorbate crowds every other, and 4 in RPBE), though two of those were only a Cu precursor's own decomposition. The count stayed at 13 until more of nitrogen's steps were added, which made it 14, but that came after these results had been seen, so the gain is no test. It grew the metal in just 2 of 12 more that had been set aside as poorer tests. It grew a conducting nitride in 2 of 10 that did, and only from 450 °C. Of 28 that gave an oxide, another nitride or nothing, it wrongly grew the conductor in 11 (4 with that crowding), and nothing in 14. With O₂ or O₃ as the only co-reactant, all 12 processes of Co, Cu, Ni and W really gave oxides, but it gave the metal in 7. It was off by a mean 122 K (23% of the absolute temperature; +89 K with its sign) in 11 lowest reported temperatures of growth, most of all on the nitrides, against 79 K for guessing their median. In 11 temperatures of decomposition, many only bounds and none on Cu or Ni, it was off by 264 K (51%; +264 K), or 135 K (26%; +84 K) with graphite, against 66 K. Those figures count as 650 °C the 2 that didn't grow below that, and the 7 that didn't decompose (1 with graphite)."], "members": [{"member": "Ir(100)", "note": "With shared crowding, 673 K. The cycles already deposit from 573 K in optB88-vdW (solid C), and only the favouring of that solid keeps this from counting. How much of it would form wasn't calculated. At 375 °C rev-vdW-DF2 favours solid C after Ir(C2H4)2(acac), by 1.10 eV an atom. The model keeps such atoms on top, for another dose to remove, so a real film may be less pure, or that solid. As the precursor lands, a ligand already lets go of much of its hold on the metal, so its binding includes that, and its first barriers aren't those of the whole molecule. Whether a search finds such a form is partly chance, and can make similar precursors' binding differ by over 2 eV. The precursor's carbon has no sink in the model's main runs, so any that stays shuts the face, and limits the growth by assumption. A lack of deposition by the precursor alone, or a window's upper end, is therefore no sign that it's stable. In the other limit, if its carbon can also become graphite with no barrier, which may be too easy, the precursor alone first goes on depositing at 175 °C in rev-vdW-DF2. Only bare C atoms and chains become graphite, so any other fragments can jam the face, and delay that by over 100 K. Near or below the simulated amounts of C*, DFT's layers rebuild the face or react, so their saturation is unsure, and a real face may go on reacting.", "rev-vdW-DF2": 598.0, "r²SCAN+rVV10": 623.0, "optB88-vdW": 598.0, "RPBE": 573.0}, {"member": "Ir(111)", "note": "None up to 923 K in RPBE. The cycles already deposit from 498 K in rev-vdW-DF2 (solid C), 473 K in r²SCAN+rVV10 (solid C) and 473 K in optB88-vdW (solid C), and only the favouring of that solid keeps this from counting. How much of it would form wasn't calculated. At 375 °C rev-vdW-DF2 favours solid C after Ir(C2H4)2(acac), by 1.10 eV an atom. The model keeps such atoms on top, for another dose to remove, so a real film may be less pure, or that solid. The precursor's carbon has no sink in the model's main runs, so any that stays shuts the face, and limits the growth by assumption. A lack of deposition by the precursor alone, or a window's upper end, is therefore no sign that it's stable. In the other limit, if its carbon can also become graphite with no barrier, which may be too easy, the precursor alone first goes on depositing at 150 °C in rev-vdW-DF2. Only bare C atoms and chains become graphite, so any other fragments can jam the face, and delay that by over 100 K. Near or below the simulated amounts of NH*, DFT's layers rebuild the face or react, so their saturation is unsure, and a real face may go on reacting.", "rev-vdW-DF2": 598.0, "r²SCAN+rVV10": 623.0, "optB88-vdW": 598.0}, {"member": "Ir(211)", "note": "With shared crowding, 573 K. The cycles already deposit from 448 K in rev-vdW-DF2 (solid C), 473 K in r²SCAN+rVV10 (solid C) and 473 K in optB88-vdW (solid C), and only the favouring of that solid keeps this from counting. How much of it would form wasn't calculated. At 375 °C rev-vdW-DF2 favours solid C after Ir(C2H4)2(acac), by 1.08 eV an atom. The model keeps such atoms on top, for another dose to remove, so a real film may be less pure, or that solid. In the model all sites are alike, and each fragment and top has the best place that was found, so on this face every site can act as the step's edge, and the terraces have no paths of their own. The precursor's carbon has no sink in the model's main runs, so any that stays shuts the face, and limits the growth by assumption. A lack of deposition by the precursor alone, or a window's upper end, is therefore no sign that it's stable. In the other limit, if its carbon can also become graphite with no barrier, which may be too easy, the precursor alone first goes on depositing at 200 °C in rev-vdW-DF2. Only bare C atoms and chains become graphite, so any other fragments can jam the face, and delay that by over 100 K.", "rev-vdW-DF2": 598.0, "r²SCAN+rVV10": 648.0, "optB88-vdW": 598.0, "RPBE": 548.0}], "agreement": {"margin": 25.0, "all methods but RPBE": {"on_each_member's_sign": {"agree": 3, "disagree": 0}, "on_each_pair's_order": {"agree": 0, "disagree": 0, "too_close_to_tell": 3}}, "all methods": {"on_each_member's_sign": {"agree": 3, "disagree": 0}, "on_each_pair's_order": {"agree": 0, "disagree": 0, "too_close_to_tell": 3}}, "r²SCAN+rVV10 against rev-vdW-DF2": {"on_each_member's_sign": {"agree": 3, "disagree": 0}, "on_each_pair's_order": {"agree": 0, "disagree": 0, "too_close_to_tell": 3}, "mean_difference": 33.3, "mean_absolute_difference_as_percent_of_the_mean_size": 5.6, "mean_absolute_difference_in_changes_between_members_as_percent_of_their_mean_size": null}, "optB88-vdW against rev-vdW-DF2": {"on_each_member's_sign": {"agree": 3, "disagree": 0}, "on_each_pair's_order": {"agree": 0, "disagree": 0, "too_close_to_tell": 3}, "mean_difference": 0.0, "mean_absolute_difference_as_percent_of_the_mean_size": 0.0, "mean_absolute_difference_in_changes_between_members_as_percent_of_their_mean_size": null}, "RPBE against rev-vdW-DF2": {"on_each_member's_sign": {"agree": 2, "disagree": 0}, "on_each_pair's_order": {"agree": 0, "disagree": 0, "too_close_to_tell": 1}, "mean_difference": -37.5, "mean_absolute_difference_as_percent_of_the_mean_size": 6.3, "mean_absolute_difference_in_changes_between_members_as_percent_of_their_mean_size": null}}}, {"quantity": "the lowest temperature at which one dose of the precursor by itself leaves a C atom a nm² in broken ligands, in K", "methods_and_checks": ["Our own mean-field simulations of thermal ALD on one face of the film, every 25 °C from 50 to 650 °C, with rate constants from plane-wave DFT: rev-vdW-DF2's structures and vibrations, and each functional's single points. Doses are 10 Pa of the precursor for 2 s and 100 Pa of each co-reactant for 10 s. optB88-vdW is close kin to rev-vdW-DF2, and RPBE has no dispersion, which can give a molecule a false barrier to landing. The model has only the film's own surface and buries free carbon only where a quantity says so, so it can miss the decomposition that ends a real window. It assumes that by-products never return, so that an uphill cycle can run, that a dose of Si or B limits itself, and that just one layer of a compound film can react in a cycle, and mixes freely. It also assumes that H and a co-reactant's own species don't crowd the precursor's, though in DFT's layers they do. Many windows rest on that, so a note gives rev-vdW-DF2's value with shared crowding where it differs. Each cycle has its own list of steps, whose choice can change a carbon-bearing precursor's growth hundreds of times, and decide whether there is any. A full layer can jam, since a step's products need their whole size in it, which can give a false lack of growth. Growth can be very sensitive to those sizes: making one residue 7% smaller cut one cycle's a hundredfold, and giving fragments that differ only in H their own sizes, in place of one, moved some onsets by over 200 K, in several functionals alike. Growth counts as the film's where it's near its composition, the precursor doesn't go on depositing with its residues, and no one foreign solid stays favoured, with over one atom a nm² of its foreign elements on the face, through all the doses (in unlimited growth, the precursor's) of the last cycle, or of most of the last ones where they swing. One usually is after some dose, so a real film may be impure. Growth doesn't count as self-limited where a longer dose of the precursor, or of a co-reactant with Al or Zn, was found to raise the deposit steeply, to several layers. All four functionals put every checked deposition from a halide, a carbonyl or RuO4 too far uphill, by about half of its enthalpy's mean size, so a lack of growth, or etching, may be false even where they agree. This model missed our pass mark against published processes (70% of each outcome right, and temperatures within 50 K, better than guessing their median and 75% in order). So did an earlier version, whose cases guided its changes. It ran at its own doses, on flat faces, and is fitted to no case, but wasn't built blind to any. Growth counted, self-limited or not, at any temperature that the paper tried, unless one foreign solid stayed favoured. The figures are rev-vdW-DF2's. Its new cases are too few for a pass. Of 6 processes that grew the metal, it grew it in 3, but all of those are just old cases with one more dose. In 6 that grew an oxide or a nitride, it grew no metal, but nothing else either. For 7 precursors, its temperatures of decomposition were a mean 219 K from the published ones (42% of the absolute temperature; +162 K with its sign), or 120 K (23%; +40 K) if their carbon can become graphite, against 85 K for guessing their median. Many of the published ones are only upper bounds, and one is disputed. On the old cases, which are no test of the changes, it grew the metal in 19 of the 24 that did (RPBE in 4, and rev-vdW-DF2 in 2 if every adsorbate crowds every other), and wrongly in 3 of the 11 that didn't. It was off by 78 K (16%; +58 K) in 18 lowest reported temperatures of growth, against 47 K for guessing, and by 267 K (50%; +255 K) in 8 of decomposition, or 126 K (24%; +37 K) with graphite, against 86 K. Temperatures outside 50 to 650 °C count as those ends, and without graphite 9 of the 15 precursors didn't decompose below 650 °C. Most of the processes that grew the metal burn the ligands of Ru, Rh or Ir, and none confirms the model's growth from a chloride, or of a silicide or an aluminide. The model also missed our pass mark on published processes for Co, Cu, Ni, Pt, W and four nitrides, with no silicide or aluminide among them. They were listed beforehand, but the model was then changed after runs on closely related cycles, and a few weren't calculated. In rev-vdW-DF2 it grew the metal in 13 of 15 that did (7 if every adsorbate crowds every other, and 4 in RPBE), though two of those were only a Cu precursor's own decomposition. The count stayed at 13 until more of nitrogen's steps were added, which made it 14, but that came after these results had been seen, so the gain is no test. It grew the metal in just 2 of 12 more that had been set aside as poorer tests. It grew a conducting nitride in 2 of 10 that did, and only from 450 °C. Of 28 that gave an oxide, another nitride or nothing, it wrongly grew the conductor in 11 (4 with that crowding), and nothing in 14. With O₂ or O₃ as the only co-reactant, all 12 processes of Co, Cu, Ni and W really gave oxides, but it gave the metal in 7. It was off by a mean 122 K (23% of the absolute temperature; +89 K with its sign) in 11 lowest reported temperatures of growth, most of all on the nitrides, against 79 K for guessing their median. In 11 temperatures of decomposition, many only bounds and none on Cu or Ni, it was off by 264 K (51%; +264 K), or 135 K (26%; +84 K) with graphite, against 66 K. Those figures count as 650 °C the 2 that didn't grow below that, and the 7 that didn't decompose (1 with graphite)."], "members": [{"member": "Ir(100)", "note": "Perhaps lower in rev-vdW-DF2, r²SCAN+rVV10, optB88-vdW and RPBE. As the precursor lands, a ligand already lets go of much of its hold on the metal, so its binding includes that, and its first barriers aren't those of the whole molecule. Whether a search finds such a form is partly chance, and can make similar precursors' binding differ by over 2 eV. The precursor's carbon has no sink in the model's main runs, so any that stays shuts the face, and limits the growth by assumption. A lack of deposition by the precursor alone, or a window's upper end, is therefore no sign that it's stable. In the other limit, if its carbon can also become graphite with no barrier, which may be too easy, the precursor alone first goes on depositing at 175 °C in rev-vdW-DF2. Only bare C atoms and chains become graphite, so any other fragments can jam the face, and delay that by over 100 K. Near or below the simulated amounts of C*, DFT's layers rebuild the face or react, so their saturation is unsure, and a real face may go on reacting.", "rev-vdW-DF2": 323.0, "r²SCAN+rVV10": 323.0, "optB88-vdW": 323.0, "RPBE": 323.0}, {"member": "Ir(111)", "note": "None up to 923 K in RPBE. Perhaps lower in rev-vdW-DF2, r²SCAN+rVV10 and optB88-vdW. The precursor's carbon has no sink in the model's main runs, so any that stays shuts the face, and limits the growth by assumption. A lack of deposition by the precursor alone, or a window's upper end, is therefore no sign that it's stable. In the other limit, if its carbon can also become graphite with no barrier, which may be too easy, the precursor alone first goes on depositing at 150 °C in rev-vdW-DF2. Only bare C atoms and chains become graphite, so any other fragments can jam the face, and delay that by over 100 K.", "rev-vdW-DF2": 323.0, "r²SCAN+rVV10": 323.0, "optB88-vdW": 323.0}, {"member": "Ir(211)", "note": "Perhaps lower in rev-vdW-DF2, r²SCAN+rVV10, optB88-vdW and RPBE. In the model all sites are alike, and each fragment and top has the best place that was found, so on this face every site can act as the step's edge, and the terraces have no paths of their own. The precursor's carbon has no sink in the model's main runs, so any that stays shuts the face, and limits the growth by assumption. A lack of deposition by the precursor alone, or a window's upper end, is therefore no sign that it's stable. In the other limit, if its carbon can also become graphite with no barrier, which may be too easy, the precursor alone first goes on depositing at 200 °C in rev-vdW-DF2. Only bare C atoms and chains become graphite, so any other fragments can jam the face, and delay that by over 100 K.", "rev-vdW-DF2": 323.0, "r²SCAN+rVV10": 323.0, "optB88-vdW": 323.0, "RPBE": 323.0}], "agreement": {"margin": 25.0, "all methods but RPBE": {"on_each_member's_sign": {"agree": 3, "disagree": 0}, "on_each_pair's_order": {"agree": 0, "disagree": 0, "too_close_to_tell": 3}}, "all methods": {"on_each_member's_sign": {"agree": 3, "disagree": 0}, "on_each_pair's_order": {"agree": 0, "disagree": 0, "too_close_to_tell": 3}}, "r²SCAN+rVV10 against rev-vdW-DF2": {"on_each_member's_sign": {"agree": 3, "disagree": 0}, "on_each_pair's_order": {"agree": 0, "disagree": 0, "too_close_to_tell": 3}, "mean_difference": 0.0, "mean_absolute_difference_as_percent_of_the_mean_size": 0.0, "mean_absolute_difference_in_changes_between_members_as_percent_of_their_mean_size": null}, "optB88-vdW against rev-vdW-DF2": {"on_each_member's_sign": {"agree": 3, "disagree": 0}, "on_each_pair's_order": {"agree": 0, "disagree": 0, "too_close_to_tell": 3}, "mean_difference": 0.0, "mean_absolute_difference_as_percent_of_the_mean_size": 0.0, "mean_absolute_difference_in_changes_between_members_as_percent_of_their_mean_size": null}, "RPBE against rev-vdW-DF2": {"on_each_member's_sign": {"agree": 2, "disagree": 0}, "on_each_pair's_order": {"agree": 0, "disagree": 0, "too_close_to_tell": 1}, "mean_difference": 0.0, "mean_absolute_difference_as_percent_of_the_mean_size": 0.0, "mean_absolute_difference_in_changes_between_members_as_percent_of_their_mean_size": null}}}, {"quantity": "the lowest temperature at which the precursor by itself goes on depositing if its carbon can also become graphite with no barrier, in K", "methods_and_checks": ["Our own mean-field simulations of thermal ALD on one face of the film, every 25 °C from 50 to 650 °C, with rate constants from plane-wave DFT: rev-vdW-DF2's structures and vibrations, and each functional's single points. Doses are 10 Pa of the precursor for 2 s and 100 Pa of each co-reactant for 10 s. optB88-vdW is close kin to rev-vdW-DF2, and RPBE has no dispersion, which can give a molecule a false barrier to landing. The model has only the film's own surface and buries free carbon only where a quantity says so, so it can miss the decomposition that ends a real window. It assumes that by-products never return, so that an uphill cycle can run, that a dose of Si or B limits itself, and that just one layer of a compound film can react in a cycle, and mixes freely. It also assumes that H and a co-reactant's own species don't crowd the precursor's, though in DFT's layers they do. Many windows rest on that, so a note gives rev-vdW-DF2's value with shared crowding where it differs. Each cycle has its own list of steps, whose choice can change a carbon-bearing precursor's growth hundreds of times, and decide whether there is any. A full layer can jam, since a step's products need their whole size in it, which can give a false lack of growth. Growth can be very sensitive to those sizes: making one residue 7% smaller cut one cycle's a hundredfold, and giving fragments that differ only in H their own sizes, in place of one, moved some onsets by over 200 K, in several functionals alike. Growth counts as the film's where it's near its composition, the precursor doesn't go on depositing with its residues, and no one foreign solid stays favoured, with over one atom a nm² of its foreign elements on the face, through all the doses (in unlimited growth, the precursor's) of the last cycle, or of most of the last ones where they swing. One usually is after some dose, so a real film may be impure. Growth doesn't count as self-limited where a longer dose of the precursor, or of a co-reactant with Al or Zn, was found to raise the deposit steeply, to several layers. All four functionals put every checked deposition from a halide, a carbonyl or RuO4 too far uphill, by about half of its enthalpy's mean size, so a lack of growth, or etching, may be false even where they agree. This model missed our pass mark against published processes (70% of each outcome right, and temperatures within 50 K, better than guessing their median and 75% in order). So did an earlier version, whose cases guided its changes. It ran at its own doses, on flat faces, and is fitted to no case, but wasn't built blind to any. Growth counted, self-limited or not, at any temperature that the paper tried, unless one foreign solid stayed favoured. The figures are rev-vdW-DF2's. Its new cases are too few for a pass. Of 6 processes that grew the metal, it grew it in 3, but all of those are just old cases with one more dose. In 6 that grew an oxide or a nitride, it grew no metal, but nothing else either. For 7 precursors, its temperatures of decomposition were a mean 219 K from the published ones (42% of the absolute temperature; +162 K with its sign), or 120 K (23%; +40 K) if their carbon can become graphite, against 85 K for guessing their median. Many of the published ones are only upper bounds, and one is disputed. On the old cases, which are no test of the changes, it grew the metal in 19 of the 24 that did (RPBE in 4, and rev-vdW-DF2 in 2 if every adsorbate crowds every other), and wrongly in 3 of the 11 that didn't. It was off by 78 K (16%; +58 K) in 18 lowest reported temperatures of growth, against 47 K for guessing, and by 267 K (50%; +255 K) in 8 of decomposition, or 126 K (24%; +37 K) with graphite, against 86 K. Temperatures outside 50 to 650 °C count as those ends, and without graphite 9 of the 15 precursors didn't decompose below 650 °C. Most of the processes that grew the metal burn the ligands of Ru, Rh or Ir, and none confirms the model's growth from a chloride, or of a silicide or an aluminide. The model also missed our pass mark on published processes for Co, Cu, Ni, Pt, W and four nitrides, with no silicide or aluminide among them. They were listed beforehand, but the model was then changed after runs on closely related cycles, and a few weren't calculated. In rev-vdW-DF2 it grew the metal in 13 of 15 that did (7 if every adsorbate crowds every other, and 4 in RPBE), though two of those were only a Cu precursor's own decomposition. The count stayed at 13 until more of nitrogen's steps were added, which made it 14, but that came after these results had been seen, so the gain is no test. It grew the metal in just 2 of 12 more that had been set aside as poorer tests. It grew a conducting nitride in 2 of 10 that did, and only from 450 °C. Of 28 that gave an oxide, another nitride or nothing, it wrongly grew the conductor in 11 (4 with that crowding), and nothing in 14. With O₂ or O₃ as the only co-reactant, all 12 processes of Co, Cu, Ni and W really gave oxides, but it gave the metal in 7. It was off by a mean 122 K (23% of the absolute temperature; +89 K with its sign) in 11 lowest reported temperatures of growth, most of all on the nitrides, against 79 K for guessing their median. In 11 temperatures of decomposition, many only bounds and none on Cu or Ni, it was off by 264 K (51%; +264 K), or 135 K (26%; +84 K) with graphite, against 66 K. Those figures count as 650 °C the 2 that didn't grow below that, and the 7 that didn't decompose (1 with graphite)."], "members": [{"member": "Ir(100)", "note": "No temperature can be given in RPBE. With shared crowding, 473 K. As the precursor lands, a ligand already lets go of much of its hold on the metal, so its binding includes that, and its first barriers aren't those of the whole molecule. Whether a search finds such a form is partly chance, and can make similar precursors' binding differ by over 2 eV. The precursor's carbon has no sink in the model's main runs, so any that stays shuts the face, and limits the growth by assumption. A lack of deposition by the precursor alone, or a window's upper end, is therefore no sign that it's stable. In the other limit, if its carbon can also become graphite with no barrier, which may be too easy, the precursor alone first goes on depositing at 175 °C in rev-vdW-DF2. Only bare C atoms and chains become graphite, so any other fragments can jam the face, and delay that by over 100 K. Near or below the simulated amounts of C*, DFT's layers rebuild the face or react, so their saturation is unsure, and a real face may go on reacting.", "rev-vdW-DF2": 448.0, "r²SCAN+rVV10": 448.0, "optB88-vdW": 448.0}, {"member": "Ir(111)", "note": "No temperature can be given in RPBE. With shared crowding, 448 K. The precursor's carbon has no sink in the model's main runs, so any that stays shuts the face, and limits the growth by assumption. A lack of deposition by the precursor alone, or a window's upper end, is therefore no sign that it's stable. In the other limit, if its carbon can also become graphite with no barrier, which may be too easy, the precursor alone first goes on depositing at 150 °C in rev-vdW-DF2. Only bare C atoms and chains become graphite, so any other fragments can jam the face, and delay that by over 100 K.", "rev-vdW-DF2": 423.0, "r²SCAN+rVV10": 473.0, "optB88-vdW": 423.0}, {"member": "Ir(211)", "note": "In the model all sites are alike, and each fragment and top has the best place that was found, so on this face every site can act as the step's edge, and the terraces have no paths of their own. The precursor's carbon has no sink in the model's main runs, so any that stays shuts the face, and limits the growth by assumption. A lack of deposition by the precursor alone, or a window's upper end, is therefore no sign that it's stable. In the other limit, if its carbon can also become graphite with no barrier, which may be too easy, the precursor alone first goes on depositing at 200 °C in rev-vdW-DF2. Only bare C atoms and chains become graphite, so any other fragments can jam the face, and delay that by over 100 K.", "rev-vdW-DF2": 473.0, "r²SCAN+rVV10": 498.0, "optB88-vdW": 498.0, "RPBE": 573.0}], "agreement": {"margin": 25.0, "all methods but RPBE": {"on_each_member's_sign": {"agree": 3, "disagree": 0}, "on_each_pair's_order": {"agree": 0, "disagree": 0, "too_close_to_tell": 3}}, "all methods": {"on_each_member's_sign": {"agree": 3, "disagree": 0}, "on_each_pair's_order": {"agree": 0, "disagree": 0, "too_close_to_tell": 3}}, "r²SCAN+rVV10 against rev-vdW-DF2": {"on_each_member's_sign": {"agree": 3, "disagree": 0}, "on_each_pair's_order": {"agree": 0, "disagree": 0, "too_close_to_tell": 3}, "mean_difference": 25.0, "mean_absolute_difference_as_percent_of_the_mean_size": 5.6, "mean_absolute_difference_in_changes_between_members_as_percent_of_their_mean_size": 100.0}, "optB88-vdW against rev-vdW-DF2": {"on_each_member's_sign": {"agree": 3, "disagree": 0}, "on_each_pair's_order": {"agree": 1, "disagree": 0, "too_close_to_tell": 2}, "mean_difference": 8.33, "mean_absolute_difference_as_percent_of_the_mean_size": 1.9, "mean_absolute_difference_in_changes_between_members_as_percent_of_their_mean_size": 50.0}}}, {"quantity": "the width of the film's window of self-limited growth up to 400 °C, in K (25 for each temperature in it)", "methods_and_checks": ["Our own mean-field simulations of thermal ALD on one face of the film, every 25 °C from 50 to 650 °C, with rate constants from plane-wave DFT: rev-vdW-DF2's structures and vibrations, and each functional's single points. Doses are 10 Pa of the precursor for 2 s and 100 Pa of each co-reactant for 10 s. optB88-vdW is close kin to rev-vdW-DF2, and RPBE has no dispersion, which can give a molecule a false barrier to landing. The model has only the film's own surface and buries free carbon only where a quantity says so, so it can miss the decomposition that ends a real window. It assumes that by-products never return, so that an uphill cycle can run, that a dose of Si or B limits itself, and that just one layer of a compound film can react in a cycle, and mixes freely. It also assumes that H and a co-reactant's own species don't crowd the precursor's, though in DFT's layers they do. Many windows rest on that, so a note gives rev-vdW-DF2's value with shared crowding where it differs. Each cycle has its own list of steps, whose choice can change a carbon-bearing precursor's growth hundreds of times, and decide whether there is any. A full layer can jam, since a step's products need their whole size in it, which can give a false lack of growth. Growth can be very sensitive to those sizes: making one residue 7% smaller cut one cycle's a hundredfold, and giving fragments that differ only in H their own sizes, in place of one, moved some onsets by over 200 K, in several functionals alike. Growth counts as the film's where it's near its composition, the precursor doesn't go on depositing with its residues, and no one foreign solid stays favoured, with over one atom a nm² of its foreign elements on the face, through all the doses (in unlimited growth, the precursor's) of the last cycle, or of most of the last ones where they swing. One usually is after some dose, so a real film may be impure. Growth doesn't count as self-limited where a longer dose of the precursor, or of a co-reactant with Al or Zn, was found to raise the deposit steeply, to several layers. All four functionals put every checked deposition from a halide, a carbonyl or RuO4 too far uphill, by about half of its enthalpy's mean size, so a lack of growth, or etching, may be false even where they agree. This model missed our pass mark against published processes (70% of each outcome right, and temperatures within 50 K, better than guessing their median and 75% in order). So did an earlier version, whose cases guided its changes. It ran at its own doses, on flat faces, and is fitted to no case, but wasn't built blind to any. Growth counted, self-limited or not, at any temperature that the paper tried, unless one foreign solid stayed favoured. The figures are rev-vdW-DF2's. Its new cases are too few for a pass. Of 6 processes that grew the metal, it grew it in 3, but all of those are just old cases with one more dose. In 6 that grew an oxide or a nitride, it grew no metal, but nothing else either. For 7 precursors, its temperatures of decomposition were a mean 219 K from the published ones (42% of the absolute temperature; +162 K with its sign), or 120 K (23%; +40 K) if their carbon can become graphite, against 85 K for guessing their median. Many of the published ones are only upper bounds, and one is disputed. On the old cases, which are no test of the changes, it grew the metal in 19 of the 24 that did (RPBE in 4, and rev-vdW-DF2 in 2 if every adsorbate crowds every other), and wrongly in 3 of the 11 that didn't. It was off by 78 K (16%; +58 K) in 18 lowest reported temperatures of growth, against 47 K for guessing, and by 267 K (50%; +255 K) in 8 of decomposition, or 126 K (24%; +37 K) with graphite, against 86 K. Temperatures outside 50 to 650 °C count as those ends, and without graphite 9 of the 15 precursors didn't decompose below 650 °C. Most of the processes that grew the metal burn the ligands of Ru, Rh or Ir, and none confirms the model's growth from a chloride, or of a silicide or an aluminide. The model also missed our pass mark on published processes for Co, Cu, Ni, Pt, W and four nitrides, with no silicide or aluminide among them. They were listed beforehand, but the model was then changed after runs on closely related cycles, and a few weren't calculated. In rev-vdW-DF2 it grew the metal in 13 of 15 that did (7 if every adsorbate crowds every other, and 4 in RPBE), though two of those were only a Cu precursor's own decomposition. The count stayed at 13 until more of nitrogen's steps were added, which made it 14, but that came after these results had been seen, so the gain is no test. It grew the metal in just 2 of 12 more that had been set aside as poorer tests. It grew a conducting nitride in 2 of 10 that did, and only from 450 °C. Of 28 that gave an oxide, another nitride or nothing, it wrongly grew the conductor in 11 (4 with that crowding), and nothing in 14. With O₂ or O₃ as the only co-reactant, all 12 processes of Co, Cu, Ni and W really gave oxides, but it gave the metal in 7. It was off by a mean 122 K (23% of the absolute temperature; +89 K with its sign) in 11 lowest reported temperatures of growth, most of all on the nitrides, against 79 K for guessing their median. In 11 temperatures of decomposition, many only bounds and none on Cu or Ni, it was off by 264 K (51%; +264 K), or 135 K (26%; +84 K) with graphite, against 66 K. Those figures count as 650 °C the 2 that didn't grow below that, and the 7 that didn't decompose (1 with graphite)."], "members": [{"member": "Ir(100)", "note": "With shared crowding, 25 K. The precursor's own deposition leaves 0 K of rev-vdW-DF2's window if its carbon can also become graphite with no barrier. At 375 °C rev-vdW-DF2 favours solid C after Ir(C2H4)2(acac), by 1.10 eV an atom. The model keeps such atoms on top, for another dose to remove, so a real film may be less pure, or that solid. As the precursor lands, a ligand already lets go of much of its hold on the metal, so its binding includes that, and its first barriers aren't those of the whole molecule. Whether a search finds such a form is partly chance, and can make similar precursors' binding differ by over 2 eV. The precursor's carbon has no sink in the model's main runs, so any that stays shuts the face, and limits the growth by assumption. A lack of deposition by the precursor alone, or a window's upper end, is therefore no sign that it's stable. In the other limit, if its carbon can also become graphite with no barrier, which may be too easy, the precursor alone first goes on depositing at 175 °C in rev-vdW-DF2. Only bare C atoms and chains become graphite, so any other fragments can jam the face, and delay that by over 100 K. Near or below the simulated amounts of C*, DFT's layers rebuild the face or react, so their saturation is unsure, and a real face may go on reacting.", "rev-vdW-DF2": 100.0, "r²SCAN+rVV10": 75.0, "optB88-vdW": 100.0, "RPBE": 125.0}, {"member": "Ir(111)", "note": "With shared crowding, 0 K. The precursor's own deposition leaves 0 K of rev-vdW-DF2's window if its carbon can also become graphite with no barrier. At 375 °C rev-vdW-DF2 favours solid C after Ir(C2H4)2(acac), by 1.10 eV an atom. The model keeps such atoms on top, for another dose to remove, so a real film may be less pure, or that solid. The precursor's carbon has no sink in the model's main runs, so any that stays shuts the face, and limits the growth by assumption. A lack of deposition by the precursor alone, or a window's upper end, is therefore no sign that it's stable. In the other limit, if its carbon can also become graphite with no barrier, which may be too easy, the precursor alone first goes on depositing at 150 °C in rev-vdW-DF2. Only bare C atoms and chains become graphite, so any other fragments can jam the face, and delay that by over 100 K. Near or below the simulated amounts of NH*, DFT's layers rebuild the face or react, so their saturation is unsure, and a real face may go on reacting.", "rev-vdW-DF2": 100.0, "r²SCAN+rVV10": 75.0, "optB88-vdW": 50.0, "RPBE": 0.0}, {"member": "Ir(211)", "note": "With shared crowding, 125 K. The precursor's own deposition leaves 0 K of rev-vdW-DF2's window if its carbon can also become graphite with no barrier. At 375 °C rev-vdW-DF2 favours solid C after Ir(C2H4)2(acac), by 1.08 eV an atom. The model keeps such atoms on top, for another dose to remove, so a real film may be less pure, or that solid. In the model all sites are alike, and each fragment and top has the best place that was found, so on this face every site can act as the step's edge, and the terraces have no paths of their own. The precursor's carbon has no sink in the model's main runs, so any that stays shuts the face, and limits the growth by assumption. A lack of deposition by the precursor alone, or a window's upper end, is therefore no sign that it's stable. In the other limit, if its carbon can also become graphite with no barrier, which may be too easy, the precursor alone first goes on depositing at 200 °C in rev-vdW-DF2. Only bare C atoms and chains become graphite, so any other fragments can jam the face, and delay that by over 100 K.", "rev-vdW-DF2": 100.0, "r²SCAN+rVV10": 50.0, "optB88-vdW": 100.0, "RPBE": 150.0}], "agreement": {"margin": 25.0, "all methods but RPBE": {"on_each_member's_sign": {"agree": 3, "disagree": 0}, "on_each_pair's_order": {"agree": 0, "disagree": 0, "too_close_to_tell": 3}}, "all methods": {"on_each_member's_sign": {"agree": 2, "disagree": 0, "too_close_to_tell": 1}, "on_each_pair's_order": {"agree": 0, "disagree": 0, "too_close_to_tell": 3}}, "r²SCAN+rVV10 against rev-vdW-DF2": {"on_each_member's_sign": {"agree": 3, "disagree": 0}, "on_each_pair's_order": {"agree": 0, "disagree": 0, "too_close_to_tell": 3}, "mean_difference": -33.3, "mean_absolute_difference_as_percent_of_the_mean_size": 33.3, "mean_absolute_difference_in_changes_between_members_as_percent_of_their_mean_size": null}, "optB88-vdW against rev-vdW-DF2": {"on_each_member's_sign": {"agree": 3, "disagree": 0}, "on_each_pair's_order": {"agree": 0, "disagree": 0, "too_close_to_tell": 3}, "mean_difference": -16.7, "mean_absolute_difference_as_percent_of_the_mean_size": 16.7, "mean_absolute_difference_in_changes_between_members_as_percent_of_their_mean_size": null}, "RPBE against rev-vdW-DF2": {"on_each_member's_sign": {"agree": 2, "disagree": 0, "too_close_to_tell": 1}, "on_each_pair's_order": {"agree": 0, "disagree": 0, "too_close_to_tell": 3}, "mean_difference": -8.33, "mean_absolute_difference_as_percent_of_the_mean_size": 58.3, "mean_absolute_difference_in_changes_between_members_as_percent_of_their_mean_size": null}}}]}